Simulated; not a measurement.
{"formula": "Rb2PbAs2O7", "space_group": "C2/c", "property": "Bader charges", "method": {"name": "r²SCAN, with Bader's analysis of the density", "program": "our DFT code", "known_error": "In our tests on over 100 crystals, our DFT code's and VASP's mean charges of an element differed by 0.01 e in the median, and by about 0.3 e at most, in perchlorates, where our DFT code's match a calculation with all the electrons."}, "notes": ["A Bader charge is not an oxidation state: in a salt it's usually smaller, and in an alloy it also counts how the atoms share the space.", "Our own script averages the atoms' charges, and gives any maximum of the density on a bond between two like atoms of a non-metal or metalloid to those atoms.", "The values leave out spin–orbit coupling.", "The remaining notes are on the crystal's structure and ground state.", "The gap in r²SCAN is typically 20 to 30% too narrow, by our tests.", "With spin–orbit coupling a gap in r²SCAN is usually too narrow, so it needn't be nearer the real one than the gap without."], "structure": {"cell": {"a": 10.644, "b": 6.047, "c": 13.828, "beta": 107.34}, "sites": [["Rb", "8f", 0.1499, 0.2092, 0.6702], ["Pb", "4c", 0.25, 0.25, 0], ["As", "8f", 0.0262, 0.2817, 0.3679], ["O", "4e", 0, 0.1372, 0.25], ["O", "8f", 0.1059, 0.484, 0.8589], ["O", "8f", 0.1115, 0.0971, 0.4508], ["O", "8f", 0.1274, 0.3258, 0.1268]], "relaxed_in": "r²SCAN", "starting_structure": "a guess, made by putting other elements into another crystal's structure, and relaxing or resizing it with learned potentials"}, "values": {"mean_charges_e": {"Rb": 0.88, "Pb": 1.54, "As": 2.75, "O": -1.26}, "mean_basin_volumes_Å3": {"Rb": 25.9, "Pb": 22.4, "As": 8.2, "O": 17.4}}, "ground_state": {"method": "r²SCAN", "program": "our DFT code", "energy_above_hull_meV_per_atom": 0, "magnetic_order": "none"}, "run_times": {"this_property": ["Our DFT code, r²SCAN single point with Bader charges (24 atoms, 100 k-points): 17 s on 16 vCPUs (Intel Xeon)."]}}